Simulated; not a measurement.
{"property": "nucleation of a metal on a surface: a small cluster, flat against heaped", "metal": "Rh", "atoms": 5, "substrate": "α-cristobalite SiO₂(101) with 4.9 F per nm²", "series": ["Rh clusters on α-cristobalite SiO₂(101) with 4.9 F per nm², by the number of atoms", "Clusters of 5 atoms on α-cristobalite SiO₂(101) with 4.9 F per nm², by the metal", "Clusters of 5 Rh atoms, by the substrate"], "slab": "The slab was cut from the bulk crystal, with two sheets of tetrahedra. Its lowest layers are held at the bulk's places, and their cut bonds are capped with H. Its top was annealed with the learned potential PET-MAD-S 1.6, and r²SCAN+rVV10 then chose among several forms. Its cell has 104 atoms.", "method": "Plane-wave PAW DFT, with a dipole correction, a 2×2 k-mesh and 0.03 eV of Gaussian smearing, from which the energies are extrapolated to none. r²SCAN+rVV10 (cutoff 570 eV) chose the structures. PBEsol (510 eV) and rev-vdW-DF2 (510 eV) relaxed those again wherever they give a value, with no wider search. All are on r²SCAN+rVV10's lattice. In the DFT code each final energy had a search for lower electronic states with collinear spins, which doesn't try every magnetic order. There is no spin–orbit, zero-point or thermal term, and no vibrations were calculated. The free atom is in each method's lowest state, which needn't be the real atom's.", "search": "The learned potentials PET-MAD-S v1.6.0 and PET-OMat-S v1.0.0 (with D3) and a third one relaxed 502 random, grown and altered starts, and any that split or came within 4.3 Å of its periodic image was dropped. r²SCAN+rVV10 at 450 eV on a 1×1 k-mesh shifted off Γ began to relax 13 of their low structures, and went on with 4, of which 3 had the full settings. A potential also chose some of the relaxations' steps, but every structure here ends on DFT's own forces (at most 0.06 eV/Å, or 0.08 in the other relaxed methods).", "definitions": "A cluster is heaped if an atom sits on top of others, or stands over 1.2 Å above one and clearly further from the slab, so an upright one counts. Any other is called flat, and can be tilted, puckered or even three-dimensional. Either may be a saddle. One under which a bond of the slab has parted counts apart, as reacted. Reactions, alloying and defects weren't searched for. But for their difference, the energies are of the lower of flat and heaped, and a positive binding is a gain.", "known_errors": "This method missed our own marks against measurements. In r²SCAN+rVV10, dimers' binding on metals had a median error of 47% (0.09 eV; always guessing the measured median gives 34%), too strong in 6 of 14, with the right sign in 10 of 11 changes over 0.1 eV. Lone atoms' binding, nearly all on metals, had a median error of 26% (0.53 eV; always guessing the measured median gives 15%), too strong in 21 of 26, with the right sign in 48 of 62 changes over 0.1 eV. Whether the flat cluster of six is the lower gave the observed wetting in 50 of 59 pairs, and wrongly said 'wets' in 9 and 'does not wet' in 0, while guessing that metals alone are wetted gets 50. No nitride, silica or passivated face was among these. A search of twice the effort from another seed, on 25 random pairs of this sort, ended over 0.1 eV lower for 8 of 129 structures and as much higher for 1 (by at most 1.2 eV, or 11% of that one's binding against free atoms). It found 6 forms that the first hadn't, and missed 3. With a denser mesh (and a metal one layer thicker) or a wider sheet, the binding per atom of 12 clusters of four against free atoms moved by at most 0.09 eV (2%). Heaped less flat moved by at most 0.11 eV (10% of its mean size), but for one case whose new search missed the lowest heap, by 2.0 eV.", "doubts": ["Some of these results are doubtful; see the notes after them."], "energies_eV": {"heaped less flat, for the whole cluster (positive if flat is lower)": {"r²SCAN+rVV10": -1.52, "PBEsol": -1.86, "rev-vdW-DF2": -1.67}, "binding per atom, against lone adatoms": {"r²SCAN+rVV10": 2.03, "PBEsol": 2.23, "rev-vdW-DF2": 2.29}, "binding of the last atom, against a lone adatom": {"r²SCAN+rVV10": 3.04, "PBEsol": 3.21, "rev-vdW-DF2": 3.3}, "energy per atom over the bulk metal": {"r²SCAN+rVV10": 2.88, "PBEsol": 3.0, "rev-vdW-DF2": 2.83}, "binding per atom, against free atoms": {"r²SCAN+rVV10": 2.91, "PBEsol": 3.67, "rev-vdW-DF2": 3.28}, "binding against two clusters, of 3 and 2 atoms": {"r²SCAN+rVV10": 4.89, "PBEsol": 5.62, "rev-vdW-DF2": 5.1}}, "agreement_on_the_sign": {"heaped less flat, for the whole cluster (positive if flat is lower)": "all 3 methods agree", "binding per atom, against lone adatoms": "all 3 methods agree"}, "reacted_over_the_lowest_intact_in_r²SCAN+rVV10_eV": -0.21, "structures_in_r²SCAN+rVV10": {"surface_cell_ang": [[12.86, 0.0], [-2.05, 12.69]], "flat": {"shape": "planar", "raised_atoms": 0, "distances_between_neighbours_ang": [2.33, 2.36, 2.38, 2.38, 2.4, 2.47, 3.26], "each_atom's_nearest_in_the_slab_ang": ["F 2.29, Si 2.47", "Si 2.42", "O 2.31", "F 2.57", "F 2.44"], "heights_over_the_clean_slab's_highest_atom_but_H_ang": [0.77, 1.1, 0.62, 1.11, 0.98], "largest_move_of_a_slab_atom_but_H_ang": 1.36, "bader_charge_e": 0.42, "atoms'_Hirshfeld_moments_muB": [1.0, 0.6, 1.2, 1.2, 1.0], "moment_of_the_cell_muB": 5.0, "highest_filled_and_lowest_empty_level_on_the_mesh_from_the_vacuum_eV": [-4.98, -4.17], "binding_within_the_cluster_lifted_off_and_frozen_eV": 11.7, "binding_of_that_frozen_cluster_to_the_slab_eV": 1.3, "distance_to_its_periodic_image_ang": 8.5, "atoms_from_its_middle_ang": ["Rh -0.94 -1.91 -0.15", "Rh -1.30 0.43 0.19", "Rh 1.11 0.61 -0.30", "Rh 1.35 -1.68 0.20", "Rh -0.22 2.55 0.06"], "nearest_slab_atoms_ang": ["F -2.75 -1.43 -1.46", "O 0.14 0.36 -2.37", "Si -1.41 -0.44 -2.07", "F 0.15 4.55 -1.28", "F 2.17 -3.89 -0.85", "F 3.59 1.45 -1.37", "F -1.43 -4.64 -1.38", "O -1.16 -1.56 -3.31", "Si 0.94 1.25 -3.43", "O 1.23 -2.61 -2.90", "O -2.42 0.64 -2.85", "O 1.08 2.81 -2.95", "Si 2.45 -3.48 -2.37", "Si 0.22 4.14 -2.84"]}, "heaped": {"shape": "three-dimensional", "raised_atoms": 1, "distances_between_neighbours_ang": [2.36, 2.39, 2.39, 2.41, 2.42, 2.44, 2.45, 3.13], "each_atom's_nearest_in_the_slab_ang": ["F 2.22", "F 4.51", "Si 2.31, O 2.44", "O 2.44", "O 2.30"], "heights_over_the_clean_slab's_highest_atom_but_H_ang": [1.14, 2.53, -0.15, 0.64, 0.51], "largest_move_of_a_slab_atom_but_H_ang": 1.42, "bader_charge_e": 0.28, "atoms'_Hirshfeld_moments_muB": [0.4, 0.6, 0.2, -0.2, 0.1], "moment_of_the_cell_muB": 1.0, "highest_filled_and_lowest_empty_level_on_the_mesh_from_the_vacuum_eV": [-4.56, -3.89], "binding_within_the_cluster_lifted_off_and_frozen_eV": 12.28, "binding_of_that_frozen_cluster_to_the_slab_eV": 2.24, "distance_to_its_periodic_image_ang": 9.5, "atoms_from_its_middle_ang": ["Rh 1.48 0.49 0.20", "Rh -0.25 -0.31 1.60", "Rh -0.15 1.69 -1.08", "Rh 0.43 -1.67 -0.29", "Rh -1.51 -0.19 -0.43"], "nearest_slab_atoms_ang": ["F 2.56 1.17 -1.62", "O -2.68 0.02 -2.40", "Si 1.19 0.73 -2.70", "O -1.64 2.41 -2.88", "O 0.90 -2.97 -2.31", "Si -1.68 0.85 -3.43", "O -0.23 0.22 -3.61", "F -0.58 -4.44 -0.89", "F -4.26 -1.32 -0.95", "Si -0.39 -3.94 -2.37", "O 2.02 -0.68 -3.00", "Si -4.08 -0.81 -2.43", "O 1.73 1.81 -3.84"]}, "reacted": {"shape": "three-dimensional", "distances_between_neighbours_ang": [2.41, 2.48, 2.5, 2.54, 2.55, 2.55, 2.58, 2.59, 2.73], "each_atom's_nearest_in_the_slab_ang": ["F 2.45, Si 2.52", "Si 3.90", "F 1.95", "Si 2.41, O 2.46", "O 2.77"], "heights_over_the_clean_slab's_highest_atom_but_H_ang": [0.38, 2.05, 0.35, -0.32, 0.99], "slab_bonds_parted": {"F–Si": 1}, "largest_move_of_a_slab_atom_but_H_ang": 3.81, "bader_charge_e": 0.55, "atoms'_Hirshfeld_moments_muB": [1.2, 1.6, 1.2, 1.2, 1.7], "moment_of_the_cell_muB": 7.0, "highest_filled_and_lowest_empty_level_on_the_mesh_from_the_vacuum_eV": [-4.78, -4.29], "distance_to_its_periodic_image_ang": 8.9, "atoms_from_its_middle_ang": ["Rh 2.00 0.11 -0.31", "Rh 0.28 0.39 1.36", "Rh -0.02 -1.50 -0.34", "Rh -0.28 1.13 -1.01", "Rh -1.99 -0.13 0.30"], "nearest_slab_atoms_ang": ["F -0.96 -3.20 -0.15", "Si 0.75 -0.55 -2.40", "F 4.34 0.70 -0.71", "O -1.97 1.35 -2.78", "O -3.11 -0.93 -2.10", "F 0.65 3.85 -0.68", "O 1.70 -1.87 -2.74", "O 1.44 0.55 -3.48", "O -0.66 -0.92 -3.29", "Si -2.10 -0.25 -3.18", "O 1.05 3.14 -3.13", "F -2.87 3.11 -1.15", "O 0.65 -4.24 -2.09", "O 3.41 2.15 -2.61"]}}, "lone_adatom": {"binding_against_the_free_atom_eV": {"r²SCAN+rVV10": 0.87, "PBEsol": 1.44, "rev-vdW-DF2": 0.99}, "in_r²SCAN+rVV10": {"each_atom's_nearest_in_the_slab_ang": ["O 2.09, F 2.27"], "heights_over_the_clean_slab's_highest_atom_but_H_ang": [-0.81], "largest_move_of_a_slab_atom_but_H_ang": 0.54, "bader_charge_e": 0.11, "atoms'_Hirshfeld_moments_muB": [1.0], "moment_of_the_cell_muB": 1.0, "highest_filled_and_lowest_empty_level_on_the_mesh_from_the_vacuum_eV": [-5.4, -3.94]}}, "free_atom's_unpaired_electrons": {"r²SCAN+rVV10": 3.0, "PBEsol": 3.0, "rev-vdW-DF2": 3.0, "HSE06+D3(BJ)": 3.0}, "bulk_metal_cohesive_energy_eV": {"r²SCAN+rVV10": 5.79, "PBEsol": 6.67, "rev-vdW-DF2": 6.11}, "clean_slab_in_r²SCAN+rVV10": {"band_edges_from_the_vacuum_on_a_2x2_mesh_through_Gamma_eV": [-9.39, -2.32]}, "other_runs": "Those of the lone adatom, the clean slab and the other references are in this pair's record of two atoms, and each smaller cluster's in its own.", "notes_on_the_results": {"doubts": ["The lone adatom lies 0.8 Å below the slab's highest atom but H, and so in the surface or a hollow of it.", "With 2, 3, 4 and 5 Rh a reacted structure lies lower in r²SCAN+rVV10, so the intact ones that the energies use are only metastable."]}, "run_times": ["relaxations with a learned potential, and not DFT, 4 runs (109 atoms): 2 to 37 s each on one shared H100.", "search for a cluster's structures on the learned potential PET-MAD-S v1.6.0 (109 atoms): 955 s on 8 vCPUs (AMD EPYC).", "search for a cluster's structures on the learned potential PET-OMat-S v1.0.0 (109 atoms): 874 s on 8 vCPUs (AMD EPYC).", "r²SCAN+rVV10 points of a first look at a cluster (first steps chosen on PET-MAD-S v1.6.0, corrected to them), in the DFT code, 4 runs (109 atoms): 187 to 568 s each on 8 vCPUs (AMD EPYC, Intel Xeon).", "r²SCAN+rVV10 points of a first look at a cluster (first steps chosen on PET-OMat-S v1.0.0, corrected to them), in the DFT code, 5 runs (109 atoms): 253 to 391 s each on 8 vCPUs (AMD EPYC, Intel Xeon).", "r²SCAN+rVV10 points of a first look at a cluster, in the DFT code, 4 runs (109 atoms): 212 to 514 s each on 8 vCPUs (AMD EPYC, Intel Xeon).", "r²SCAN+rVV10 points that relax a cluster (first steps chosen on PET-OMat-S v1.0.0, corrected to them), in the DFT code, 2 runs (109 atoms): 355 to 584 s each on 8 vCPUs (AMD EPYC).", "r²SCAN+rVV10 points that relax a cluster (first steps chosen on PET-MAD-S v1.6.0, corrected to them), in the DFT code (109 atoms): 301 s on 8 vCPUs (AMD EPYC).", "r²SCAN+rVV10 points that relax a cluster, in the DFT code (109 atoms): 137 s on 8 vCPUs (AMD EPYC).", "r²SCAN+rVV10 points that relax a cluster, with the search for lower states (first steps chosen on PET-OMat-S v1.0.0, corrected to them), in the DFT code, 2 runs (109 atoms): 1,045 to 1,267 s each on 16 vCPUs (AMD EPYC).", "r²SCAN+rVV10 points that relax a cluster, with the search for lower states, in the DFT code (109 atoms): 1,000 s on 16 vCPUs (Intel Xeon).", "PBEsol points that relax a cluster, with the search for lower states (first steps chosen on PET-OMat-S v1.0.0, corrected to them), in the DFT code (109 atoms): 622 s on 16 vCPUs (AMD EPYC).", "rev-vdW-DF2 points that relax a cluster, with the search for lower states (first steps chosen on PET-OMat-S v1.0.0, corrected to them), in the DFT code (109 atoms): 695 s on 16 vCPUs (Intel Xeon).", "r²SCAN+rVV10 single points of a cluster lifted off its slab, with the search for lower states, in the DFT code, 2 runs (5 atoms): 403 to 803 s each on 8 vCPUs (AMD EPYC).", "PBEsol points that relax a cluster, with the search for lower states, in the DFT code (109 atoms): 485 s on 16 vCPUs (AMD EPYC).", "rev-vdW-DF2 points that relax a cluster, with the search for lower states, in the DFT code (109 atoms): 267 s on 16 vCPUs (AMD EPYC)."]}